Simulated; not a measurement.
{"series": "The 180° wall on (11-20), the armchair inversion boundary, in bulk ZnO that is strained across its polar axis", "what_changes": "the biaxial strain", "about": "These values are gathered from the members' own records, and the series may have further members that aren't given here. A pair of members is compared in the methods that have both. The methods disagree on it if two put it in opposite orders, each by more than any stated margin, and it's otherwise too close to tell if one is within that margin. Signs are counted likewise. A percentage is null where the mean size is within the margin. Agreement between methods doesn't show that they're right.", "quantities": [{"quantity": "the wall's energy, in mJ/m²", "methods_and_checks": ["Plane-wave PAW DFT at 0 K in the DFT code. r²SCAN+rVV10, r²SCAN and PBEsol each have their own structures, and the LDA and HSE06 are single points on the first's, scaled to their own lattices. No directly measured wall energy was found to check these against."], "members": [{"member": "−4%", "r²SCAN+rVV10": 276.6, "r²SCAN": 248.6, "PBEsol": 238.2, "LDA": 276.3, "HSE06": 214.9}, {"member": "−3%", "r²SCAN+rVV10": 260.5, "r²SCAN": 234.4, "PBEsol": 224.9, "LDA": 261.1, "HSE06": 202.4}, {"member": "−2%", "r²SCAN+rVV10": 244.5, "r²SCAN": 220.3, "PBEsol": 211.7, "LDA": 246.1, "HSE06": 190.5}, {"member": "−1%", "r²SCAN+rVV10": 228.4, "r²SCAN": 205.9, "PBEsol": 198.6, "LDA": 230.7, "HSE06": 178.8}, {"member": "0%", "r²SCAN+rVV10": 212.7, "r²SCAN": 192.5, "PBEsol": 185.8, "LDA": 215.7, "HSE06": 167.9}, {"member": "+1%", "r²SCAN+rVV10": 196.7, "r²SCAN": 179.1, "PBEsol": 172.9, "LDA": 200.7, "HSE06": 157.2}, {"member": "+2%", "r²SCAN+rVV10": 180.9, "r²SCAN": 165.8, "PBEsol": 160.5, "LDA": 185.7, "HSE06": 147.1}, {"member": "+3%", "r²SCAN+rVV10": 165.1, "r²SCAN": 152.5, "PBEsol": 148.2, "LDA": 170.8, "HSE06": 137.4}, {"member": "+4%", "r²SCAN+rVV10": 148.6, "r²SCAN": 139.1, "PBEsol": 135.8, "LDA": 155.6, "HSE06": 128.3}, {"member": "+5%", "r²SCAN+rVV10": 129.5, "r²SCAN": 124.3, "PBEsol": 122.4, "LDA": 138.9, "HSE06": 118.7}], "agreement": {"margin": 2.0, "all methods": {"on_each_member's_sign": {"agree": 10, "disagree": 0}, "on_each_pair's_order": {"agree": 45, "disagree": 0}}, "r²SCAN against r²SCAN+rVV10": {"on_each_member's_sign": {"agree": 10, "disagree": 0}, "on_each_pair's_order": {"agree": 45, "disagree": 0}, "mean_difference": -18.1, "mean_absolute_difference_as_percent_of_the_mean_size": 8.9, "mean_absolute_difference_in_changes_between_members_as_percent_of_their_mean_size": 15.2}, "PBEsol against r²SCAN+rVV10": {"on_each_member's_sign": {"agree": 10, "disagree": 0}, "on_each_pair's_order": {"agree": 45, "disagree": 0}, "mean_difference": -24.4, "mean_absolute_difference_as_percent_of_the_mean_size": 12.0, "mean_absolute_difference_in_changes_between_members_as_percent_of_their_mean_size": 20.7}, "LDA against r²SCAN+rVV10": {"on_each_member's_sign": {"agree": 10, "disagree": 0}, "on_each_pair's_order": {"agree": 45, "disagree": 0}, "mean_difference": 3.81, "mean_absolute_difference_as_percent_of_the_mean_size": 1.9, "mean_absolute_difference_in_changes_between_members_as_percent_of_their_mean_size": 6.1}, "HSE06 against r²SCAN+rVV10": {"on_each_member's_sign": {"agree": 10, "disagree": 0}, "on_each_pair's_order": {"agree": 45, "disagree": 0}, "mean_difference": -40.0, "mean_absolute_difference_as_percent_of_the_mean_size": 19.6, "mean_absolute_difference_in_changes_between_members_as_percent_of_their_mean_size": 34.1}}}, {"quantity": "the barrier to one step of the whole wall, in mJ/m²", "methods_and_checks": ["Plane-wave PAW DFT at 0 K in the DFT code. r²SCAN+rVV10, r²SCAN and PBEsol each have their own structures, and the LDA and HSE06 are single points on the first's, scaled to their own lattices. These barriers are for a periodic cell, and none has been checked against a measurement. In AlN eight defects' effects on one changed by 100% of their mean size, on average, in a cell of twice the area."], "members": [{"member": "−4%", "r²SCAN+rVV10": 225.6, "r²SCAN": 218.9, "PBEsol": 216.5, "LDA": 241.9, "HSE06": 214.4}, {"member": "−3%", "r²SCAN+rVV10": 200.1, "r²SCAN": 194.4, "PBEsol": 192.5, "LDA": 215.0, "HSE06": 191.0}, {"member": "−2%", "r²SCAN+rVV10": 176.3, "r²SCAN": 171.8, "PBEsol": 170.3, "LDA": 190.1, "HSE06": 169.2}, {"member": "−1%", "r²SCAN+rVV10": 154.3, "r²SCAN": 151.2, "PBEsol": 150.1, "LDA": 167.1, "HSE06": 149.5}, {"member": "0%", "r²SCAN+rVV10": 134.1, "r²SCAN": 132.5, "PBEsol": 131.2, "LDA": 145.8, "HSE06": 131.8}, {"member": "+1%", "r²SCAN+rVV10": 115.6, "r²SCAN": 114.9, "PBEsol": 114.1, "LDA": 126.2, "HSE06": 115.9}, {"member": "+2%", "r²SCAN+rVV10": 98.1, "r²SCAN": 98.7, "PBEsol": 98.4, "LDA": 108.0, "HSE06": 100.9}, {"member": "+3%", "r²SCAN+rVV10": 81.4, "r²SCAN": 83.4, "PBEsol": 83.6, "LDA": 90.8, "HSE06": 86.8}, {"member": "+4%", "r²SCAN+rVV10": 64.7, "r²SCAN": 68.4, "PBEsol": 69.2, "LDA": 74.1, "HSE06": 72.8}, {"member": "+5%", "r²SCAN+rVV10": 47.6, "r²SCAN": 52.7, "PBEsol": 54.2, "LDA": 56.6, "HSE06": 57.8}], "agreement": {"margin": 2.0, "all methods": {"on_each_member's_sign": {"agree": 10, "disagree": 0}, "on_each_pair's_order": {"agree": 45, "disagree": 0}}, "r²SCAN against r²SCAN+rVV10": {"on_each_member's_sign": {"agree": 10, "disagree": 0}, "on_each_pair's_order": {"agree": 45, "disagree": 0}, "mean_difference": -1.09, "mean_absolute_difference_as_percent_of_the_mean_size": 2.6, "mean_absolute_difference_in_changes_between_members_as_percent_of_their_mean_size": 6.7}, "PBEsol against r²SCAN+rVV10": {"on_each_member's_sign": {"agree": 10, "disagree": 0}, "on_each_pair's_order": {"agree": 45, "disagree": 0}, "mean_difference": -1.77, "mean_absolute_difference_as_percent_of_the_mean_size": 3.5, "mean_absolute_difference_in_changes_between_members_as_percent_of_their_mean_size": 8.8}, "LDA against r²SCAN+rVV10": {"on_each_member's_sign": {"agree": 10, "disagree": 0}, "on_each_pair's_order": {"agree": 45, "disagree": 0}, "mean_difference": 11.8, "mean_absolute_difference_as_percent_of_the_mean_size": 9.1, "mean_absolute_difference_in_changes_between_members_as_percent_of_their_mean_size": 4.2}, "HSE06 against r²SCAN+rVV10": {"on_each_member's_sign": {"agree": 10, "disagree": 0}, "on_each_pair's_order": {"agree": 45, "disagree": 0}, "mean_difference": -0.77, "mean_absolute_difference_as_percent_of_the_mean_size": 4.7, "mean_absolute_difference_in_changes_between_members_as_percent_of_their_mean_size": 12.5}}}]}